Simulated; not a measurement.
{"film": "amorphous Ga–Zn oxide (Ga:Zn = 1:5)", "defect": "an added H₂ molecule", "series": "H₂ molecules in amorphous Ga–Zn oxide (Ga:Zn = 1:5), from site to site", "method": "Plane-wave PAW DFT in our DFT code, at the one k-point (¼, ¼, ¼) and at the film's own fixed lattice. r²SCAN found the structures, with the middle of a smooth cutoff at 330 eV in the searches and then at 540 eV. HSE06, DD-PBE0 and HISS are single points at those structures, at 510 eV. DD-PBE0 has 1/ε∞ = 0.288 of exact exchange, by the film's calculated ε∞, and HISS is a double range-separated hybrid. An even number of electrons was relaxed without spin, and then tested for a lower magnetic state in r²SCAN, but in the hybrids only at saddles with a narrow gap. \"HSE06, relaxed\" is no single point, but has each structure converged again in HSE06. At each charge DFT relaxed starting structures about the site, and for a full shell that stayed there a learned potential proposed more. The lowest form at the site was taken, which needn't be the lowest in the cell. Where hops were searched, it then settled, step by step, into any lower minimum that it reaches with its electrons kept, either over less than 0.2 eV or, if that minimum is no hop away, by a way no higher than its lowest hop. Values are for the settled form unless they say otherwise. Only intact H₂ was searched, and a split pair may lie lower. Its turning is treated as a harmonic vibration, which is crude in a wide void. A hop moves an O or H by over 1.5 Å to another site, or changes what an H is bonded to. It keeps any trapped electrons at every minimum and saddle on its way, and in r²SCAN has a barrier back of at least 0.15 eV. Its barrier is r²SCAN's highest saddle over the start, with no zero-point energy or correction for images. Where it has several, those within 0.1 eV of that one were tested too, and some lower ones, as where its prefactor is large. Its rate adds the waiting time over any of them that lengthens the wait by a quarter or more in some method. An untested one may still be the slowest. A rate is along that one way, and counts no time in any minimum but the start. A hop's end may fall further. A single hop may be undone, so these aren't the activation energies of diffusion. Climbing-image nudged elastic bands (NEBs) ran towards the likeliest neighbouring minima. A saddle was sought at each hump, and any that converged was relaxed down both sides, until saddles, or NEBs with no hump, joined the two ends, or a few rounds had run. The lowest hops found are given, with each sort of end in turn. Rates are from harmonic transition-state theory with quantum modes and no thermal expansion, times Skodje and Truhlar's tunnelling factor for a parabolic barrier. A prefactor is one saddle's rate divided by exp(−barrier/kT), so it includes the zero-point energy, which the barrier leaves out. Every method's rate has r²SCAN's prefactor, in which any other mode within 15 cm⁻¹ of zero counts as 15. The modes are the whole cell's, at the lower cutoff. Structures and charges are r²SCAN's. In, Ga and Zn count as bonded to O within 2.65, 2.35 and 2.5 Å, and to H within 2.45, 2.2 and 2.25. A bond to O is broken or made if it passes that by 0.15 Å on both sides. Coordinates are in Å from the O, the vacant site, the H or the middle of two H.", "film's_making": "The film is modelled by 7 cubic, periodic and stoichiometric cells of 150 atoms, with no surface and no hydrogen of their own. A learned potential cooled each from a melt, at 30 K/ps from 1,900 to 700 K, at no pressure. Most compositions were cooled more slowly, but those like this one then tend to crystallise. 1 more of this film's cells was dropped for beginning to crystallise. r²SCAN relaxed the cells to zero pressure, though a cube keeps a shear stress of about 1 GPa, and aged them: it put a vacancy (neutral, and +2) or a proton at each O, or a hydride beside each metal atom, relaxed, undid that and relaxed again, and kept any form that was over 0.04 eV lower with no O–O or metal–metal bond. A wider search can still find lower ones. A sputtered or ALD film isn't made so, and its structure may differ.", "known_errors": "At 34 sites r²SCAN's search was repeated with twice the effort and another seed. Of their 50 lowest barriers, 37 stayed within 0.05 eV. The rest moved by a median of 24%, and three several-fold, mostly as the defect began in another form. At the full cutoff and with opposite finite differences, 12 hops' r²SCAN prefactors moved by 0.08 of a decade (root mean square; 20%), but the harmonic approximation itself wasn't tested. Converged again in cells eight times as large, in r²SCAN at the lower cutoff, 61 barriers moved by 0.10 eV (root mean square; 12% of their mean), and most where the defect rearranges the film widely. Nine more had saddles whose filled level lay over r²SCAN's conduction edge or within 0.3 eV of it, and at least four of those ionised. Even with their electrons kept at the defect, the nine fell by 25% on average (17% in HSE06 at those structures), and two by over 75%. At the same structures, 31 r²SCAN barriers differed in VASP by 0.05 eV (root mean square; 6%). Against the RPA at the same structures, 36 barriers of defects with H were on average 12% lower in r²SCAN, and 7 to 8% in HSE06 and DD-PBE0, while HISS's scattered by 12%. For 24 of bare vacancies, the root mean square difference was 5% in HSE06 and DD-PBE0, 10% in r²SCAN and 14% in HISS.", "lab_check": "We found no measured barrier or rate that is known to be this defect's, so these values are unchecked. Models of films' anneals and transistors' drift that were built on like calculations have missed their tests against measurements.", "cell": {"atoms": "Ga12 Zn60 O78", "side_Å": 12.43, "film's_density_g/cm³": 5.27}, "site": "cell 1, site 116, an O that was chosen beside its cell's widest void", "charges": [{"charge": "0", "start": {"hydrogen_is": "H₂", "hydrogen": [{"nearest_O_Å": 2.651, "other_H_Å": 0.748, "Bader_charge_e": -0.04}, {"nearest_O_Å": 2.497, "other_H_Å": 0.748, "Bader_charge_e": 0.02}]}, "search": "33 relaxations at neighbouring places, 29 NEBs and 34 saddles", "hops": [{"hop": "from H₂ to one H on metal and a hydroxyl", "saddles_on_the_way": 1, "H_moves_Å": [0.54, 1.61], "film's_change": {"furthest_move": "Zn by 1.22 Å", "move_over_0.5_Å": "2 Zn and 2 O", "bonds_broken": "2 Zn–O", "bonds_made": "2 Zn–O"}, "saddle": {"its_unstable_mode_moves_most": "H", "hydrogen": [{"nearest_O_Å": 2.277, "its_metals": "Zn at 1.76 Å (3 O)", "other_H_Å": 0.923, "Bader_charge_e": -0.36}, {"nearest_O_Å": 1.364, "next_O_Å": 2.71, "between_those_O_Å": 3.4, "nearest_O's_metals": "Ga at 1.91 Å (4 O), Zn at 2.00 Å (4 O), Zn at 2.03 Å (4 O)", "its_metals": "Zn at 2.24 Å (3 O)", "other_H_Å": 0.923, "Bader_charge_e": 0.36}], "atoms_within_3.5_Å_of_the_moving_H_xyz": "H 0.00 0.00 0.00; H 0.36 0.42 -0.74; O -0.29 -0.61 1.19; Zn -0.92 0.91 -1.83; Zn 0.07 1.06 2.23; Ga 1.11 -1.90 1.14; O -1.78 -0.85 -1.86; O 1.47 1.99 1.32; O 0.65 -2.77 -0.43; Zn -1.37 -2.53 -0.90; Zn -2.16 -1.14 1.78; O 2.71 -1.03 1.22; O -0.72 2.88 -1.23; Zn 3.02 0.85 0.81; Zn 0.88 3.36 0.09", "imaginary_wavenumber_cm⁻¹": 615}, "end": {"hydrogen_is": "one H on metal and a hydroxyl", "hydrogen": [{"nearest_O_Å": 2.578, "its_metals": "Zn at 1.58 Å (3 O)", "other_H_Å": 1.666, "Bader_charge_e": -0.42}, {"nearest_O_Å": 0.991, "next_O_Å": 2.69, "between_those_O_Å": 3.39, "nearest_O's_metals": "Ga at 1.98 Å (4 O), Zn at 2.08 Å (4 O), Zn at 2.11 Å (4 O)", "other_H_Å": 1.666, "Bader_charge_e": 0.58}]}, "end_over_the_start_eV": {"r²SCAN": 0.08, "HSE06": 0.0, "DD-PBE0": 0.0, "HISS": 0.01, "HSE06, relaxed": 0.0}, "barrier_eV": {"r²SCAN": 0.45, "HSE06": 0.43, "DD-PBE0": 0.45, "HISS": 0.48, "HSE06, relaxed": 0.44}, "barrier's_range_across_methods": {"eV": 0.04, "percent_of_their_mean": 9}, "zero-point_change_eV": 0.02, "rates": {"100 °C": {"prefactor_THz": 1.8, "log10_of_the_rate_per_second": {"r²SCAN": 6.2, "HSE06": 6.4, "DD-PBE0": 6.2, "HISS": 5.8, "HSE06, relaxed": 6.4}, "range_in_decades": 0.6, "H's_rate_over_D's": 1.9}, "250 °C": {"prefactor_THz": 1.3, "log10_of_the_rate_per_second": {"r²SCAN": 7.8, "HSE06": 7.9, "DD-PBE0": 7.8, "HISS": 7.5, "HSE06, relaxed": 7.9}, "range_in_decades": 0.4, "H's_rate_over_D's": 1.9}, "400 °C": {"prefactor_THz": 0.97, "log10_of_the_rate_per_second": {"r²SCAN": 8.6, "HSE06": 8.7, "DD-PBE0": 8.6, "HISS": 8.4, "HSE06, relaxed": 8.7}, "range_in_decades": 0.3, "H's_rate_over_D's": 1.8}}}, {"hop": "from H₂ to one H on metal and a hydroxyl", "saddles_on_the_way": 2, "H_moves_Å": [0.6, 1.12], "film's_change": {"furthest_move": "Zn by 1.05 Å", "move_over_0.5_Å": "3 Zn and 3 O", "bonds_broken": "1 Ga–O and 3 Zn–O", "bonds_made": "2 Zn–O"}, "saddle": {"its_unstable_mode_moves_most": "H", "hydrogen": [{"nearest_O_Å": 2.383, "its_metals": "Zn at 1.88 Å (4 O)", "other_H_Å": 0.847, "Bader_charge_e": -0.31}, {"nearest_O_Å": 1.537, "other_H_Å": 0.847, "Bader_charge_e": 0.3}], "atoms_within_3.5_Å_of_the_moving_H_xyz": "H 0.00 0.00 0.00; H 0.78 0.27 0.18; O -1.42 -0.43 -0.40; Zn 2.24 0.08 -0.98; Zn -0.78 -0.83 -2.24; Zn -2.32 1.21 -0.91; O 0.66 -2.50 1.02; O 1.08 -1.49 -2.20; Zn -2.03 -2.07 0.39; O -1.30 1.08 -2.61; O -0.41 -0.55 3.06; Zn 1.71 -2.61 -0.62; Ga 1.01 -1.63 2.58; O 2.14 1.71 -1.94; Zn 0.41 1.93 -2.82; O -0.88 3.35 0.35", "imaginary_wavenumber_cm⁻¹": 297}, "end": {"hydrogen_is": "one H on metal and a hydroxyl", "hydrogen": [{"nearest_O_Å": 2.516, "its_metals": "Zn at 1.58 Å (3 O)", "other_H_Å": 1.555, "Bader_charge_e": -0.43}, {"nearest_O_Å": 0.985, "next_O_Å": 2.82, "between_those_O_Å": 3.11, "nearest_O's_metals": "Zn at 1.99 Å (4 O), Zn at 2.07 Å (4 O), Zn at 2.12 Å (5 O)", "other_H_Å": 1.555, "Bader_charge_e": 0.57}]}, "end_over_the_start_eV": {"r²SCAN": -0.08, "HSE06": -0.11, "DD-PBE0": -0.11, "HISS": -0.06, "HSE06, relaxed": -0.11}, "barrier_eV": {"r²SCAN": 0.62, "HSE06": 0.66, "DD-PBE0": 0.69, "HISS": 0.78, "HSE06, relaxed": 0.66}, "barrier's_range_across_methods": {"eV": 0.17, "percent_of_their_mean": 25}, "zero-point_change_eV": 0.01, "rates": {"100 °C": {"prefactor_THz": 1.4, "log10_of_the_rate_per_second": {"r²SCAN": 3.8, "HSE06": 3.2, "DD-PBE0": 2.9, "HISS": 1.5, "HSE06, relaxed": 3.2}, "range_in_decades": 2.3, "H's_rate_over_D's": 1.5}, "250 °C": {"prefactor_THz": 1.1, "log10_of_the_rate_per_second": {"r²SCAN": 6.1, "HSE06": 5.7, "DD-PBE0": 5.4, "HISS": 4.5, "HSE06, relaxed": 5.7}, "range_in_decades": 1.6, "H's_rate_over_D's": 1.5}, "400 °C": {"prefactor_THz": 0.91, "log10_of_the_rate_per_second": {"r²SCAN": 7.3, "HSE06": 7.0, "DD-PBE0": 6.8, "HISS": 6.1, "HSE06, relaxed": 7.0}, "range_in_decades": 1.3, "H's_rate_over_D's": 1.5}}}, {"hop": "H₂ moves to another place", "saddles_on_the_way": 2, "H_moves_Å": [4.23, 4.63], "film's_change": {"furthest_move": "O by 0.18 Å"}, "saddle": {"its_unstable_mode_moves_most": "H", "hydrogen": [{"nearest_O_Å": 1.949, "its_metals": "Zn at 2.18 Å (4 O)", "other_H_Å": 0.753, "Bader_charge_e": 0.07}, {"nearest_O_Å": 2.099, "its_metals": "Zn at 2.12 Å (4 O), Zn at 2.23 Å (4 O)", "other_H_Å": 0.753, "Bader_charge_e": -0.09}], "atoms_within_3.5_Å_of_the_moving_H_xyz": "H 0.00 0.00 0.00; H -0.44 0.11 0.60; O -0.03 0.62 -2.00; Zn 1.74 1.08 -0.55; Zn 0.89 -1.31 1.57; O 2.28 -0.31 0.68; Ga -1.62 1.28 -1.35; O -1.08 -0.67 2.26; O -2.58 0.47 -0.05; O 0.43 -3.03 0.81; Zn -0.90 -0.98 -2.96; Zn -2.85 -0.74 1.40; O 2.05 2.53 0.62; Zn -1.00 1.06 3.14", "imaginary_wavenumber_cm⁻¹": 278}, "end": {"hydrogen_is": "H₂", "hydrogen": [{"nearest_O_Å": 2.252, "other_H_Å": 0.753, "Bader_charge_e": 0.01}, {"nearest_O_Å": 2.248, "its_metals": "Zn at 2.17 Å (4 O)", "other_H_Å": 0.753, "Bader_charge_e": -0.03}]}, "end_over_the_start_eV": {"r²SCAN": 0.41, "HSE06": 0.4, "DD-PBE0": 0.38, "HISS": 0.35, "HSE06, relaxed": 0.39}, "barrier_eV": {"r²SCAN": 0.75, "HSE06": 0.73, "DD-PBE0": 0.72, "HISS": 0.7, "HSE06, relaxed": 0.73}, "barrier's_range_across_methods": {"eV": 0.05, "percent_of_their_mean": 7}, "zero-point_change_eV": 0.07, "rates": {"100 °C": {"prefactor_THz": 0.24, "log10_of_the_rate_per_second": {"r²SCAN": 1.2, "HSE06": 1.5, "DD-PBE0": 1.6, "HISS": 1.9, "HSE06, relaxed": 1.5}, "range_in_decades": 0.6, "H's_rate_over_D's": 1.1}, "250 °C": {"prefactor_THz": 0.32, "log10_of_the_rate_per_second": {"r²SCAN": 4.3, "HSE06": 4.5, "DD-PBE0": 4.6, "HISS": 4.7, "HSE06, relaxed": 4.5}, "range_in_decades": 0.5, "H's_rate_over_D's": 1.2}, "400 °C": {"prefactor_THz": 0.37, "log10_of_the_rate_per_second": {"r²SCAN": 5.9, "HSE06": 6.1, "DD-PBE0": 6.2, "HISS": 6.3, "HSE06, relaxed": 6.1}, "range_in_decades": 0.4, "H's_rate_over_D's": 1.3}}}]}], "note_on_the_runs": "A run of rough relaxations has up to four, with the time of all and the steps of the longest.", "run_times": ["rough r²SCAN relaxations of a search, in our DFT code, 9 runs (152 atoms): 305 to 1,790 s each on 4 vCPUs (AMD EPYC, Intel Xeon).", "rough r²SCAN bands, with their saddles and descents, in our DFT code, 29 runs (152 atoms): 338 to 3,167 s each on 4 vCPUs (AMD EPYC, Intel Xeon).", "r²SCAN saddle search and single point, in our DFT code, 3 runs (152 atoms): 136 to 240 s each on 8 vCPUs (AMD EPYC, Intel Xeon).", "single points in HSE06, DD-PBE0, HISS, with the search for lower states, in our DFT code, 6 runs (152 atoms): 38 to 53 s each on one H100.", "HSE06 saddle search and single point, in our DFT code, 3 runs (152 atoms): 23 to 33 s each on one H100.", "r²SCAN relaxation and single point, in our DFT code, 3 runs (152 atoms): 208 to 309 s each on 8 vCPUs (AMD EPYC, Intel Xeon).", "HSE06 relaxation and single point, in our DFT code, 3 runs (152 atoms): 21 to 26 s each on one H100.", "the whole cell's rough r²SCAN force constants, by finite differences, in our DFT code, 5 runs (152 atoms): 142 to 164 s each on one H100.", "single points in r²SCAN, HSE06, DD-PBE0, HISS, with the search for lower states, in our DFT code, 2 runs (152 atoms): 40 to 41 s each on one H100."]}